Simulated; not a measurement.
{"material": "I-42d CuAlTe₂(001) on I4/mmm Ca₄P₂O(101)", "family": "junctions of semiconductors and insulators", "design": {"substrate": "Ca4P2O", "film": "CuAlTe2", "fit": 1}, "method": "One abrupt interface between two stoichiometric slabs in vacuum, at 0 K, with the film strained to the substrate. Indices are on the axes of each space group's standard setting. Each crystal was relaxed beforehand in r²SCAN+rVV10 in VASP. The learned potential PET-MAD ranked its faces and endings, and with D3 chose the arrangement, and but for magnetic metals and some other magnets set the film's thinning and inner displacements and each slab's far face, which DFT holds as they are. r²SCAN+rVV10 in our DFT code (PAW, 480 eV, dipole correction) relaxed up to 6 Å on each side of the interface, and the same atoms of each slab alone, for up to three pairs of endings. The values are those of the pair with the highest work of separation less the cost of its two cuts, which is the potential's less what the bare slabs gain in DFT. Band edges are those of the unstrained bulk crystals in HSE06, plus any spin–orbit shift from r²SCAN in VASP, lined up by the atoms' potentials in each slab's middle, and followed to the interface along any field there.", "check_against_measurements": {"summary": "The valence offsets were compared with published measurements on 103 pairs, whatever face was measured, and the conduction offsets on 40, many of them derived from measured gaps. They were 0.91 and 0.93 eV off (root mean square). Half of the valence offsets were within 0.38 eV, but 19 missed by over 1 eV, and the worst by 3.9 eV. Sorted afterwards, those with a face that is said to be made neutral by a partly filled plane, or with a warning of a field, did no better than predicting no change, and those with a gap of over 6 eV were about 1.2 eV off. The work and the dipole are unchecked. About a fifth of the library was added after this comparison: most of its magnets, ordered alloys and semimetals, every crystal of over 24 atoms, and those with Pr, Nd or a noble gas.", "properties": {"valence offset": {"bar": "missed, with a mean error in a change of 0.92 eV, against a bar of 0.35 and 1.76 for predicting no change", "least_change_taken_as_resolved": "0.95 eV"}, "conduction offset": {"bar": "missed, with a mean error in a change of 0.70 eV, against a bar of 0.35 and 1.42 for predicting no change", "least_change_taken_as_resolved": "0.95 eV"}}}, "known_limit": "Our DFT code often warns that a k-mesh, which is shifted off Γ, lacks the crystal's symmetry. For 107 bulk crystals with that warning, the HSE06 gaps were within 0.1 eV of VASP's. Its effect on the slabs is untested.", "warnings": ["Nothing tests how far the two crystals would react in time, or whether this interface could be grown. Other faces, endings or oxygen contents can give very different values."], "caution": "Some of these results are doubtful; see the notes after them.", "substrate": {"formula": "Ca4P2O", "space_group": "I4/mmm", "lattice_lengths_A": [4.483, 4.483, 15.008], "face": "(101)", "cells_in_the_ending": 1, "outer_planes_before_relaxing": "Ca, P at 0.8 Å, Ca at 1.4 Å, P at 2.0 Å", "on_the_relaxed_bare_face": "each element's outermost atom lies at a depth of 0.0 Å for Ca, 0.5 Å for P and 2.9 Å for O", "hse06_gap_eV": 2.04, "r2scan_rvv10_gap_without_spin_orbit_coupling_eV": 1.58, "spin_orbit_coupling_included": false, "bare_ionisation_energy_eV": 3.34, "bare_electron_affinity_eV": 1.3}, "film": {"formula": "CuAlTe2", "space_group": "I-42d", "lattice_lengths_A": [6.017, 6.017, 11.96], "face": "(001)", "cells_in_the_ending": 1, "outer_planes_before_relaxing": "Te, CuAl at 1.5 Å, Te₂ at 3.0 Å (the cut goes through a plane of Te₂, and leaves it partly filled, with Te)", "on_the_relaxed_bare_face": "each element's outermost atom lies at a depth of 0.0 Å for Te, 2.0 Å for Cu and 2.1 Å for Al", "note": "The lattice lengths are the unstrained crystal's, and the bare levels the strained film's.", "hse06_gap_eV": 2.11, "r2scan_rvv10_gap_without_spin_orbit_coupling_eV": 1.69, "spin_orbit_coupling_included": true, "bare_ionisation_energy_eV": 5.91, "bare_electron_affinity_eV": 3.8}, "fit": "3 cells of CuAlTe₂(001) on 3 of Ca₄P₂O(101), with [1-10] along [1-1-1], in 105.3 Å² and 189 atoms; the film is strained by +1.7% and −4.6% in the plane and +1.9% along its normal", "values": {"valence_offset_eV": -0.59, "conduction_offset_eV": -0.52, "work_of_separation_J_per_m2": 0.63, "shortest_distance_across_A": 2.53, "interface_dipole_eV": 1.98, "alignment": "staggered (type II), with the lower conduction edge in CuAlTe₂ and the higher valence edge in Ca₄P₂O"}, "standard_errors": {}, "definitions": {"valence_offset_eV": "The film's valence edge less the substrate's.", "conduction_offset_eV": "The film's conduction edge less the substrate's.", "work_of_separation_J_per_m2": "The energy to part the interface into two relaxed slabs, with the film still strained.", "shortest_distance_across_A": "The shortest distance between an atom of the substrate and one of the film.", "interface_dipole_eV": "How far joining raises the film's levels against the substrate's, from where a common vacuum level puts them."}, "search": ["the learned potential PET-MAD, with D3's dispersion, relaxed 32 placings of 2 pairs of endings, and has a work of separation of 0.66 J/m² for this one", "Ca₄P₂O ends, before relaxing and in one cell of its face, in Ca, P at 0.8 Å, Ca at 1.4 Å, P at 2.0 Å", "CuAlTe₂ ends, before relaxing and in one cell of its face, in Te, CuAl at 1.5 Å, Te₂ at 3.0 Å (the cut goes through a plane of Te₂, and leaves it partly filled, with Te)"], "other_endings": ["in the same DFT with Ca₄P₂O ending in CaO, Ca at 0.7 Å, P at 1.6 Å, Ca at 2.1 Å, which ranks 0.09 J/m² behind: valence offset −0.90 eV, conduction offset −0.83 eV, dipole +2.11 eV and work of separation 0.54 J/m², with a bare ionisation energy of 2.90 eV for Ca₄P₂O and Te–P nearest across (its joined cell's furthest atom, of Te, moved 2.22 Å; less sure, for a field in a slab, next to no gap in the joined cell, a rearranged joined cell, the start of a reaction or of mixing and a slab that may have changed form)"], "bonding": "shortest distance across 2.53 Å (Te–P, the film's atom first); contacts within 1.17 times their covalent radii and 0.7 Å of both atoms' shortest: Te–P 0.9 per nm² at 2.53 Å, Te–Ca 5.7 per nm² at 3.05–3.44 Å, Cu–Ca 0.9 per nm² at 3.21 Å", "structure": {"cell_A": [[2.241, 7.832, 0.0], [-13.449, 0.0, 0.0], [0.0, 0.0, 57.6]], "symbols": "Ca O Ca P Ca P Ca Ca O Ca P Ca P Ca Ca O Ca P Ca P Ca Ca O Ca P Ca P Ca Ca O Ca P Ca P Ca Ca O Ca P Ca P Ca Ca O Ca P Ca P Ca Ca O Ca P Ca P Ca Ca O Ca P Ca P Ca Ca O Ca P Ca P Ca Ca O Ca P Ca P Ca Ca O Ca P Ca P Ca Ca O Ca P Ca P Ca Ca O Ca P Ca P Ca Ca O Ca P Ca P Ca Te Cu Al Te Te Cu Al Te Te Cu Al Te Te Cu Al Te Te Cu Al Te Te Cu Al Te Te Cu Al Te Te Cu Al Te Te Cu Al Te Te Cu Al Te Te Cu Al Te Te Cu Al Te Te Cu Al Te Te Cu Al Te Te Cu Al Te Te Cu Al Te Te Cu Al Te Te Cu Al Te Te Cu Al Te Te Cu Al Te Te Cu Al Te", "substrate_atoms": 105, "positions_from_the_learned_potential_A": [[-6.73, 6.27, 7.01], [-8.97, 6.83, 7.11], [-6.73, 0.97, 8.23], [-6.73, 3.79, 8.71], [-8.97, 5.58, 9.06], [-6.73, 7.74, 9.77], [-8.97, 2.68, 10.64], [-6.72, 5.18, 11.32], [-8.97, 5.19, 11.32], [-8.97, 7.62, 12.05], [-6.72, 2.54, 12.87], [-8.97, 4.49, 13.45], [-6.72, 6.45, 14.04], [-8.97, 1.36, 14.86], [-6.72, 3.85, 15.6], [-8.97, 3.85, 15.6], [-8.97, 6.34, 16.34], [-6.72, 1.25, 17.16], [-8.97, 3.21, 17.75], [-6.72, 5.16, 18.33], [-8.97, 0.07, 19.15], [-6.72, 2.57, 19.89], [-8.97, 2.57, 19.89], [-8.97, 5.06, 20.64], [-8.97, 7.8, 21.46], [-8.97, 1.92, 22.04], [-6.73, 3.96, 22.49], [-6.75, 6.71, 23.56], [-6.73, 1.29, 24.16], [-8.96, 1.29, 24.22], [-8.93, 3.85, 24.76], [-8.96, 6.6, 25.62], [-8.95, 1.07, 26.6], [-6.71, 2.91, 26.43], [-6.64, 5.42, 27.35], [-2.25, 6.27, 7.01], [-4.49, 6.83, 7.11], [-2.25, 0.97, 8.23], [-2.24, 3.79, 8.71], [-4.48, 5.58, 9.06], [-2.25, 7.74, 9.77], [-4.48, 2.68, 10.64], [-2.24, 5.18, 11.32], [-4.48, 5.19, 11.32], [-4.48, 7.62, 12.05], [-2.24, 2.54, 12.87], [-4.48, 4.49, 13.45], [-2.24, 6.45, 14.04], [-4.48, 1.36, 14.86], [-2.24, 3.85, 15.6], [-4.48, 3.85, 15.6], [-4.48, 6.34, 16.34], [-2.24, 1.25, 17.16], [-4.48, 3.21, 17.75], [-2.24, 5.16, 18.33], [-4.48, 0.07, 19.15], [-2.24, 2.57, 19.89], [-4.48, 2.57, 19.89], [-4.48, 5.06, 20.64], [-4.48, 7.8, 21.46], [-4.48, 1.92, 22.04], [-2.23, 3.92, 22.6], [-2.29, 6.71, 23.55], [-2.24, 1.2, 24.21], [-4.47, 1.28, 24.22], [-4.58, 3.86, 24.68], [-4.47, 6.58, 25.59], [-4.58, 1.08, 26.6], [-2.23, 2.99, 26.41], [-2.39, 5.57, 27.34], [-11.21, 6.27, 7.01], [-0.01, 6.83, 7.11], [-11.21, 0.97, 8.23], [-11.21, 3.79, 8.71], [-0.0, 5.58, 9.06], [-11.21, 7.74, 9.77], [0.0, 2.68, 10.64], [-11.21, 5.18, 11.32], [0.0, 5.19, 11.32], [-0.0, 7.62, 12.05], [-11.21, 2.54, 12.87], [-0.0, 4.49, 13.45], [-11.21, 6.45, 14.04], [0.0, 1.36, 14.86], [-11.21, 3.85, 15.6], [-0.0, 3.85, 15.6], [-0.0, 6.34, 16.34], [-11.21, 1.25, 17.16], [0.0, 3.21, 17.75], [-11.21, 5.16, 18.33], [0.0, 0.07, 19.15], [-11.21, 2.57, 19.89], [-0.0, 2.57, 19.89], [-0.0, 5.06, 20.64], [-0.0, 7.8, 21.46], [-0.0, 1.92, 22.04], [-11.22, 3.96, 22.52], [-11.11, 6.72, 23.5], [-11.19, 1.32, 24.18], [-0.01, 1.25, 24.22], [0.08, 3.9, 24.76], [-0.05, 6.65, 25.92], [0.11, 0.94, 26.54], [-11.26, 2.81, 26.53], [-11.19, 5.35, 27.23], [-2.76, 5.32, 50.59], [-3.45, 4.04, 48.59], [-2.66, 6.55, 48.47], [-1.62, 2.63, 47.28], [-5.6, 3.85, 47.17], [-6.26, 1.9, 45.63], [-2.16, 0.67, 45.63], [-3.04, 5.25, 44.17], [-4.25, 1.25, 44.17], [-2.52, 7.16, 42.56], [-3.65, 3.25, 42.6], [-5.7, 3.95, 41.12], [-1.58, 2.55, 41.12], [-2.15, 0.64, 39.52], [-6.26, 1.95, 39.55], [-4.16, 1.34, 38.07], [-3.12, 5.17, 38.07], [-3.64, 3.25, 36.46], [-2.52, 7.17, 36.51], [-1.59, 2.64, 35.03], [-5.69, 3.86, 35.03], [-6.41, 1.91, 33.3], [-2.25, 0.68, 33.47], [-2.98, 5.14, 32.0], [-4.23, 1.54, 31.95], [-3.14, 7.41, 30.96], [-4.68, 3.8, 30.32], [-2.48, 2.6, 28.91], [-13.22, 0.1, 50.59], [1.78, 6.65, 48.59], [0.33, 1.33, 48.47], [-9.84, 5.24, 47.28], [-0.37, 6.46, 47.17], [-1.03, 4.51, 45.63], [-10.38, 3.28, 45.63], [-0.05, 0.03, 44.17], [0.98, 3.86, 44.17], [0.47, 1.94, 42.56], [1.58, 5.86, 42.6], [-0.47, 6.56, 41.12], [-9.8, 5.16, 41.12], [-10.37, 3.25, 39.52], [-1.03, 4.56, 39.55], [1.07, 3.95, 38.07], [2.11, 7.78, 38.07], [1.59, 5.86, 36.46], [0.46, 1.95, 36.51], [-9.81, 5.25, 35.03], [-0.46, 6.47, 35.03], [-0.89, 4.52, 33.41], [-10.4, 3.22, 33.42], [-0.18, 0.47, 31.89], [1.13, 4.12, 31.83], [-0.41, 2.57, 30.4], [-10.44, 5.94, 31.42], [-9.07, 6.09, 29.28], [-7.99, 2.71, 50.59], [-8.68, 1.43, 48.59], [-7.89, 3.94, 48.47], [-6.85, 0.02, 47.28], [-10.83, 1.23, 47.17], [-9.25, 7.12, 45.63], [-5.15, 5.9, 45.63], [-8.27, 2.64, 44.17], [-7.23, 6.47, 44.17], [-7.75, 4.55, 42.56], [-8.88, 0.64, 42.6], [-10.93, 1.34, 41.12], [-4.57, 7.78, 41.12], [-5.14, 5.86, 39.52], [-9.24, 7.17, 39.55], [-7.15, 6.56, 38.07], [-8.35, 2.56, 38.07], [-8.87, 0.64, 36.46], [-7.75, 4.56, 36.51], [-6.82, 0.03, 35.03], [-10.92, 1.25, 35.03], [-9.42, 7.2, 33.34], [-4.98, 5.81, 33.53], [-8.3, 2.95, 31.83], [-7.06, 6.66, 32.22], [-6.91, 4.75, 30.43], [-7.6, 0.53, 31.29], [-4.58, 7.63, 28.86]], "relaxed_positions_A": [[-6.73, 6.27, 7.01], [-8.97, 6.83, 7.11], [-6.73, 0.97, 8.23], [-6.73, 3.79, 8.71], [-8.97, 5.58, 9.06], [-6.73, 7.74, 9.77], [-8.97, 2.68, 10.64], [-6.72, 5.18, 11.32], [-8.97, 5.19, 11.32], [-8.97, 7.62, 12.05], [-6.72, 2.54, 12.87], [-8.97, 4.49, 13.45], [-6.72, 6.45, 14.04], [-8.97, 1.36, 14.86], [-6.72, 3.85, 15.6], [-8.97, 3.85, 15.6], [-8.97, 6.34, 16.34], [-6.72, 1.25, 17.16], [-8.97, 3.21, 17.75], [-6.72, 5.16, 18.33], [-8.97, 0.07, 19.15], [-6.72, 2.57, 19.89], [-8.97, 2.57, 19.89], [-8.97, 5.06, 20.64], [-8.97, 7.8, 21.46], [-8.97, 1.92, 22.04], [-6.72, 3.94, 22.52], [-6.76, 6.72, 23.5], [-6.73, 1.29, 24.16], [-8.97, 1.3, 24.23], [-8.94, 3.83, 24.76], [-8.95, 6.59, 25.66], [-8.97, 1.05, 26.6], [-6.7, 2.88, 26.46], [-6.65, 5.4, 27.32], [-2.25, 6.27, 7.01], [-4.49, 6.83, 7.11], [-2.25, 0.97, 8.23], [-2.24, 3.79, 8.71], [-4.48, 5.58, 9.06], [-2.25, 7.74, 9.77], [-4.48, 2.68, 10.64], [-2.24, 5.18, 11.32], [-4.48, 5.19, 11.32], [-4.48, 7.62, 12.05], [-2.24, 2.54, 12.87], [-4.48, 4.49, 13.45], [-2.24, 6.45, 14.04], [-4.48, 1.36, 14.86], [-2.24, 3.85, 15.6], [-4.48, 3.85, 15.6], [-4.48, 6.34, 16.34], [-2.24, 1.25, 17.16], [-4.48, 3.21, 17.75], [-2.24, 5.16, 18.33], [-4.48, 0.07, 19.15], [-2.24, 2.57, 19.89], [-4.48, 2.57, 19.89], [-4.48, 5.06, 20.64], [-4.48, 7.8, 21.46], [-4.48, 1.92, 22.04], [-2.23, 3.9, 22.65], [-2.28, 6.7, 23.5], [-2.24, 1.19, 24.18], [-4.48, 1.27, 24.22], [-4.59, 3.85, 24.69], [-4.46, 6.58, 25.64], [-4.56, 1.04, 26.55], [-2.23, 2.96, 26.42], [-2.32, 5.54, 27.3], [-11.21, 6.27, 7.01], [-0.01, 6.83, 7.11], [-11.21, 0.97, 8.23], [-11.21, 3.79, 8.71], [-0.0, 5.58, 9.06], [-11.21, 7.74, 9.77], [0.0, 2.68, 10.64], [-11.21, 5.18, 11.32], [0.0, 5.19, 11.32], [0.0, 7.62, 12.05], [-11.21, 2.54, 12.87], [0.0, 4.49, 13.45], [-11.21, 6.45, 14.04], [0.0, 1.36, 14.86], [-11.21, 3.85, 15.6], [0.0, 3.85, 15.6], [0.0, 6.34, 16.34], [-11.21, 1.25, 17.16], [0.0, 3.21, 17.75], [-11.21, 5.16, 18.33], [0.0, 0.07, 19.15], [-11.21, 2.57, 19.89], [0.0, 2.57, 19.89], [0.0, 5.06, 20.64], [0.0, 7.8, 21.46], [0.0, 1.92, 22.04], [-11.22, 3.94, 22.55], [-11.11, 6.71, 23.45], [-11.2, 1.31, 24.19], [-0.0, 1.24, 24.23], [0.1, 3.88, 24.75], [-0.03, 6.65, 25.91], [0.09, 0.91, 26.52], [-11.26, 2.77, 26.57], [-11.2, 5.34, 27.21], [-2.77, 5.35, 50.61], [-3.46, 4.08, 48.6], [-2.66, 6.58, 48.49], [-1.62, 2.66, 47.29], [-5.6, 3.88, 47.19], [-6.26, 1.93, 45.64], [-2.16, 0.71, 45.65], [-3.04, 5.28, 44.18], [-4.25, 1.28, 44.18], [-2.52, 7.2, 42.57], [-3.65, 3.28, 42.62], [-5.7, 3.98, 41.14], [-1.59, 2.59, 41.14], [-2.15, 0.67, 39.54], [-6.26, 1.98, 39.56], [-4.16, 1.37, 38.09], [-3.13, 5.2, 38.09], [-3.64, 3.28, 36.48], [-2.53, 7.2, 36.53], [-1.59, 2.67, 35.04], [-5.7, 3.89, 35.05], [-6.41, 1.98, 33.36], [-2.27, 0.72, 33.48], [-2.99, 5.11, 32.01], [-4.28, 1.53, 31.97], [-3.15, 7.38, 30.98], [-4.71, 3.8, 30.28], [-2.47, 2.57, 28.91], [-13.23, 0.13, 50.61], [1.77, 6.69, 48.6], [0.33, 1.36, 48.49], [-9.84, 5.27, 47.29], [-0.37, 6.49, 47.19], [-1.03, 4.54, 45.64], [-10.38, 3.32, 45.65], [-0.05, 0.06, 44.18], [0.98, 3.89, 44.18], [0.47, 1.98, 42.57], [1.58, 5.89, 42.62], [-0.47, 6.59, 41.14], [-9.8, 5.2, 41.14], [-10.37, 3.28, 39.54], [-1.03, 4.59, 39.56], [1.07, 3.98, 38.09], [2.1, 7.81, 38.09], [1.59, 5.89, 36.48], [0.46, 1.98, 36.53], [-9.81, 5.28, 35.04], [-0.47, 6.5, 35.05], [-0.9, 4.55, 33.44], [-10.39, 3.25, 33.43], [-0.17, 0.51, 31.91], [1.11, 4.14, 31.86], [-0.39, 2.62, 30.37], [-10.47, 5.98, 31.37], [-9.09, 6.16, 29.24], [-8.0, 2.74, 50.61], [-8.69, 1.47, 48.6], [-7.89, 3.97, 48.49], [-6.85, 0.05, 47.29], [-10.83, 1.27, 47.19], [-9.25, 7.15, 45.64], [-5.15, 5.93, 45.65], [-8.27, 2.67, 44.18], [-7.24, 6.5, 44.18], [-7.75, 4.59, 42.57], [-8.88, 0.67, 42.62], [-10.93, 1.37, 41.14], [-4.57, 7.81, 41.14], [-5.14, 5.9, 39.54], [-9.25, 7.2, 39.56], [-7.15, 6.59, 38.09], [-8.36, 2.59, 38.09], [-8.87, 0.67, 36.48], [-7.76, 4.59, 36.53], [-6.82, 0.06, 35.04], [-10.93, 1.28, 35.05], [-9.41, 7.24, 33.35], [-4.99, 5.85, 33.53], [-8.29, 2.93, 31.85], [-7.08, 6.65, 32.19], [-6.94, 4.7, 30.45], [-7.59, 0.52, 31.24], [-4.54, 7.53, 28.82]], "largest_force_eV_per_A": 0.037}, "notes_on_the_results": {"warnings": ["CuAlTe₂'s bare levels, and so the dipole, are those of its partly filled plane, and may be far from a real surface's. So may the line-up, where the crystals hardly bond.", "The joined cell has rearranged, moving an atom of Al in CuAlTe₂ by 1.7 Å, and another search could end elsewhere."]}, "run_times": ["structure search with the learned potential PET-MAD and D3 (189 atoms): 408 s on 16 vCPUs (Intel Xeon).", "r²SCAN+rVV10 potentials and edges of a bulk crystal in our DFT code, 2 runs (7 to 8 atoms): 5 to 8 s each on 16 vCPUs (AMD EPYC).", "HSE06 band edges of a bulk crystal in our DFT code, 2 runs (7 to 8 atoms): 6 to 17 s each on 16 vCPUs (AMD EPYC).", "r²SCAN+rVV10 relaxation of a slab in our DFT code, 6 runs (84 to 189 atoms): 105 to 4,245 s each on 16 vCPUs (AMD EPYC, Intel Xeon).", "r²SCAN+rVV10 single point of a slab in our DFT code, 5 runs (84 to 189 atoms): 64 to 3,027 s each on 16 vCPUs (AMD EPYC, Intel Xeon)."]}